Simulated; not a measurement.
{"material": "Pnma Cd₂GeAs₄(001) on Pca2₁ HfO₂(100)", "family": "junctions of semiconductors and insulators", "design": {"substrate": "HfO2 Pca2_1", "film": "Cd2GeAs4", "fit": 1}, "method": "One abrupt interface between two stoichiometric slabs in vacuum, at 0 K, with the film strained to the substrate. Indices are on the axes of each space group's standard setting. Each crystal was relaxed beforehand in r²SCAN+rVV10 in VASP. The learned potential PET-MAD ranked its faces and endings, and with D3 chose the arrangement, and but for magnetic metals and some other magnets set the film's thinning and inner displacements and each slab's far face, which DFT holds as they are. r²SCAN+rVV10 in our DFT code (PAW, 480 eV, dipole correction) relaxed up to 6 Å on each side of the interface, and the same atoms of each slab alone, for up to three pairs of endings. The values are those of the pair with the highest work of separation less the cost of its two cuts, which is the potential's less what the bare slabs gain in DFT. Band edges are those of the unstrained bulk crystals in HSE06, plus any spin–orbit shift, lined up by the atoms' potentials in each slab's middle, and followed to the interface along any field there. The spin–orbit shifts of HfO₂ and Cd₂GeAs₄ are from r²SCAN in VASP.", "check_against_measurements": {"summary": "The valence offsets were compared with published measurements on 103 pairs, whatever face was measured, and the conduction offsets on 40, many of them derived from measured gaps. They were 0.91 and 0.93 eV off (root mean square). Half of the valence offsets were within 0.38 eV, but 19 missed by over 1 eV, and the worst by 3.9 eV. Sorted afterwards, those with a face that is said to be made neutral by a partly filled plane, or with a warning of a field, did no better than predicting no change, and those with a gap of over 6 eV were about 1.2 eV off. The work and the dipole are unchecked. About a fifth of the library was added after this comparison: most of its magnets, ordered alloys and semimetals, every crystal of over 24 atoms, and those with Pr, Nd or a noble gas.", "properties": {"valence offset": {"bar": "missed, with a mean error in a change of 0.92 eV, against a bar of 0.35 and 1.76 for predicting no change", "least_change_taken_as_resolved": "0.95 eV"}, "conduction offset": {"bar": "missed, with a mean error in a change of 0.70 eV, against a bar of 0.35 and 1.42 for predicting no change", "least_change_taken_as_resolved": "0.95 eV"}}}, "warnings": ["Only those faces of Cd₂GeAs₄ that have small cells were tried, so it may have one of lower energy.", "Nothing tests how far the two crystals would react in time, or whether this interface could be grown. Other faces, endings or oxygen contents can give very different values."], "caution": "Some of these results are doubtful; see the notes after them.", "substrate": {"formula": "HfO2", "space_group": "Pca2_1", "lattice_lengths_A": [5.223, 5.015, 5.037], "face": "(100)", "cells_in_the_ending": 1, "outer_planes_before_relaxing": "O, O at 0.5 Å, Hf at 1.1 Å, Hf at 1.4 Å (the cut goes through a plane of O₂, and leaves it partly filled, with O)", "on_the_relaxed_bare_face": "each element's outermost atom lies at a depth of 0.0 Å for O and 0.9 Å for Hf", "hse06_gap_eV": 6.04, "r2scan_rvv10_gap_without_spin_orbit_coupling_eV": 4.95, "spin_orbit_coupling_included": true, "bare_ionisation_energy_eV": 8.8, "bare_electron_affinity_eV": 2.76}, "film": {"formula": "Cd2GeAs4", "space_group": "Pnma", "lattice_lengths_A": [7.23, 7.416, 12.73], "face": "(001)", "cells_in_the_ending": 1, "outer_planes_before_relaxing": "As₂, Cd₂ at 0.6 Å, GeAs at 1.2 Å, As at 1.7 Å", "on_the_relaxed_bare_face": "each element's outermost atom lies at a depth of 0.0 Å for As, 1.1 Å for Cd and 1.4 Å for Ge", "note": "The lattice lengths are the unstrained crystal's, and the bare levels the strained film's.", "hse06_gap_eV": 0.73, "r2scan_rvv10_gap_without_spin_orbit_coupling_eV": 0.57, "spin_orbit_coupling_included": true, "bare_ionisation_energy_eV": 4.76, "bare_electron_affinity_eV": 4.03}, "fit": "1 cell of Cd₂GeAs₄(001) on 2 of HfO₂(100), with [010] along [011], in 50.5 Å² and 140 atoms; the film is strained by −1.7% and −4.2% in the plane and +2.8% along its normal", "values": {"valence_offset_eV": 3.55, "conduction_offset_eV": -1.76, "work_of_separation_J_per_m2": 0.64, "shortest_distance_across_A": 2.45, "interface_dipole_eV": -0.5, "alignment": "straddling (type I), with the lower conduction edge in Cd₂GeAs₄ and the higher valence edge in Cd₂GeAs₄"}, "standard_errors": {}, "definitions": {"valence_offset_eV": "The film's valence edge less the substrate's.", "conduction_offset_eV": "The film's conduction edge less the substrate's.", "work_of_separation_J_per_m2": "The energy to part the interface into two relaxed slabs, with the film still strained.", "shortest_distance_across_A": "The shortest distance between an atom of the substrate and one of the film.", "interface_dipole_eV": "How far joining raises the film's levels against the substrate's, from where a common vacuum level puts them."}, "search": ["the learned potential PET-MAD, with D3's dispersion, relaxed 32 placings, and has a work of separation of 0.68 J/m² for this one", "HfO₂ ends, before relaxing and in one cell of its face, in O, O at 0.5 Å, Hf at 1.1 Å, Hf at 1.4 Å (the cut goes through a plane of O₂, and leaves it partly filled, with O)", "Cd₂GeAs₄ ends, before relaxing and in one cell of its face, in As₂, Cd₂ at 0.6 Å, GeAs at 1.2 Å, As at 1.7 Å"], "other_endings": [], "bonding": "shortest distance across 2.45 Å (Cd–O, the film's atom first); contacts within 1.17 times their covalent radii and 0.7 Å of both atoms' shortest: Cd–O 2.0 per nm² at 2.45 Å, As–Hf 5.9 per nm² at 2.84–3.13 Å", "structure": {"cell_A": [[5.015, 5.037, 0.0], [-5.015, 5.037, 0.0], [0.0, 0.0, 57.6]], "symbols": "O O Hf Hf O O O O Hf Hf O O O O Hf Hf O O O O Hf Hf O O O O Hf Hf O O O O Hf Hf O O O O Hf Hf O O O O Hf Hf O O O O Hf Hf O O O O Hf Hf O O O O Hf Hf O O O O Hf Hf O O O O Hf Hf O O O O Hf Hf O O As As Cd Cd Ge As As As As Ge Cd Cd As As As As Cd Cd Ge As As As As Ge Cd Cd As As As As Cd Cd Ge As As As As Ge Cd Cd As As As As Cd Cd Ge As As As As Ge Cd Cd As As", "substrate_atoms": 84, "positions_from_the_learned_potential_A": [[0.01, 8.85, 6.99], [-2.55, 6.16, 7.18], [1.2, 2.53, 7.93], [-1.22, 4.99, 8.11], [2.72, 3.43, 8.8], [0.08, 1.29, 9.04], [0.11, 3.79, 9.58], [-2.28, 5.88, 9.92], [-1.2, 7.55, 10.52], [-3.84, 5.01, 10.84], [2.18, 3.27, 11.41], [-0.18, 6.3, 11.83], [-0.19, 8.81, 12.14], [-2.87, 5.73, 12.63], [1.17, 2.52, 13.15], [-1.17, 5.04, 13.49], [2.87, 3.21, 14.01], [0.2, 1.26, 14.54], [0.2, 3.78, 14.7], [-2.15, 5.73, 15.24], [-1.17, 7.56, 15.76], [-3.85, 5.04, 16.1], [2.15, 3.21, 16.62], [-0.2, 6.3, 17.16], [-0.2, 8.82, 17.31], [-2.87, 5.73, 17.85], [1.17, 2.52, 18.37], [-1.17, 5.04, 18.71], [2.87, 3.21, 19.23], [0.19, 1.26, 19.75], [0.18, 3.78, 20.02], [-2.18, 5.79, 20.47], [-1.19, 7.54, 20.99], [-3.84, 5.06, 21.32], [2.24, 3.33, 21.92], [-0.13, 6.35, 22.32], [-0.12, 8.87, 22.8], [-2.77, 5.91, 23.09], [1.23, 2.52, 23.68], [-1.19, 5.1, 23.92], [2.43, 3.77, 24.63], [-0.2, 1.61, 24.91], [0.01, 3.82, 6.99], [2.46, 6.16, 7.18], [1.2, 7.57, 7.93], [3.79, 4.99, 8.11], [-2.29, 3.43, 8.8], [0.08, 6.32, 9.04], [0.11, 8.83, 9.58], [2.74, 5.88, 9.92], [-1.2, 2.52, 10.52], [1.18, 5.01, 10.84], [-2.84, 3.27, 11.41], [-0.18, 1.26, 11.83], [-0.19, 3.77, 12.14], [2.15, 5.73, 12.63], [1.17, 7.56, 13.15], [3.85, 5.04, 13.49], [-2.15, 3.21, 14.01], [0.2, 6.3, 14.54], [0.2, 8.82, 14.7], [2.87, 5.73, 15.24], [-1.17, 2.52, 15.76], [1.17, 5.04, 16.1], [-2.87, 3.21, 16.62], [-0.2, 1.26, 17.16], [-0.2, 3.78, 17.31], [2.15, 5.73, 17.85], [1.17, 7.56, 18.37], [3.85, 5.04, 18.71], [-2.15, 3.21, 19.23], [0.19, 6.29, 19.75], [0.18, 8.82, 20.02], [2.84, 5.78, 20.45], [-1.19, 2.5, 21.01], [1.18, 5.05, 21.33], [-2.78, 3.36, 21.92], [-0.11, 1.29, 22.31], [-0.12, 3.83, 22.76], [2.32, 5.96, 23.02], [1.25, 7.54, 23.66], [3.83, 5.1, 23.96], [-2.26, 3.46, 24.63], [0.24, 6.17, 24.86], [2.48, 5.83, 50.61], [-0.14, 3.22, 50.6], [-3.46, 6.6, 49.51], [-0.88, 9.17, 49.5], [0.7, 5.0, 49.22], [-2.1, 2.76, 49.25], [-0.97, 6.68, 48.67], [-4.56, 5.25, 47.47], [1.56, 4.14, 47.05], [-1.22, 1.89, 47.09], [-2.2, 5.7, 46.39], [0.01, 7.92, 46.39], [1.91, 6.18, 45.81], [-0.48, 3.78, 45.82], [-0.58, 8.69, 43.9], [-2.98, 6.32, 43.9], [0.25, 3.19, 43.34], [2.54, 5.42, 43.33], [-3.67, 4.38, 42.65], [-0.95, 6.67, 42.63], [-2.04, 2.71, 42.1], [1.45, 4.26, 41.1], [-4.66, 5.34, 40.57], [-1.94, 7.62, 40.55], [-0.85, 3.79, 39.87], [1.87, 6.58, 39.87], [-0.02, 8.36, 39.3], [-2.63, 5.69, 39.3], [2.49, 5.84, 37.36], [-0.13, 3.16, 37.36], [-3.35, 6.31, 36.79], [-0.63, 9.11, 36.79], [0.57, 5.1, 36.11], [-2.16, 2.82, 36.08], [-1.06, 6.79, 35.56], [-4.55, 5.22, 34.55], [1.55, 4.15, 34.03], [-1.17, 1.86, 34.01], [-2.25, 5.7, 33.33], [0.04, 7.95, 33.32], [1.92, 6.16, 32.75], [-0.48, 3.8, 32.76], [-0.53, 8.9, 30.91], [-2.86, 6.39, 30.86], [0.19, 3.08, 30.28], [2.4, 5.4, 30.21], [-3.57, 4.44, 29.64], [-0.82, 6.87, 29.66], [-2.09, 2.63, 29.02], [1.27, 4.09, 28.0], [-4.33, 5.55, 27.59], [-1.78, 7.82, 27.57], [-0.94, 3.03, 26.61], [1.19, 6.47, 27.02], [0.02, 8.73, 26.29], [-2.21, 5.77, 26.48]], "relaxed_positions_A": [[0.01, 8.85, 6.99], [-2.55, 6.16, 7.18], [1.2, 2.53, 7.93], [-1.22, 4.99, 8.11], [2.72, 3.43, 8.8], [0.08, 1.29, 9.04], [0.11, 3.79, 9.58], [-2.28, 5.88, 9.92], [-1.2, 7.55, 10.52], [-3.84, 5.01, 10.84], [2.18, 3.27, 11.41], [-0.18, 6.3, 11.83], [-0.19, 8.81, 12.14], [-2.87, 5.73, 12.63], [1.17, 2.52, 13.15], [-1.17, 5.04, 13.49], [2.87, 3.21, 14.01], [0.2, 1.26, 14.54], [0.2, 3.78, 14.7], [-2.15, 5.73, 15.24], [-1.17, 7.56, 15.76], [-3.85, 5.04, 16.1], [2.15, 3.21, 16.62], [-0.2, 6.3, 17.16], [-0.2, 8.82, 17.31], [-2.87, 5.73, 17.85], [1.17, 2.52, 18.37], [-1.17, 5.04, 18.71], [2.87, 3.21, 19.23], [0.2, 1.25, 19.73], [0.18, 3.78, 20.01], [-2.16, 5.78, 20.45], [-1.18, 7.55, 21.0], [-3.83, 5.05, 21.32], [2.23, 3.3, 21.9], [-0.14, 6.32, 22.3], [-0.13, 8.85, 22.77], [-2.77, 5.89, 23.06], [1.22, 2.48, 23.72], [-1.2, 5.07, 23.92], [2.41, 3.78, 24.59], [-0.23, 1.6, 24.89], [0.01, 3.82, 6.99], [2.46, 6.16, 7.18], [1.2, 7.57, 7.93], [3.79, 4.99, 8.11], [-2.29, 3.43, 8.8], [0.08, 6.32, 9.04], [0.11, 8.83, 9.58], [2.74, 5.88, 9.92], [-1.2, 2.52, 10.52], [1.18, 5.01, 10.84], [-2.84, 3.27, 11.41], [-0.18, 1.26, 11.83], [-0.19, 3.77, 12.14], [2.15, 5.73, 12.63], [1.17, 7.56, 13.15], [3.85, 5.04, 13.49], [-2.15, 3.21, 14.01], [0.2, 6.3, 14.54], [0.2, 8.82, 14.7], [2.87, 5.73, 15.24], [-1.17, 2.52, 15.76], [1.17, 5.04, 16.1], [-2.87, 3.21, 16.62], [-0.2, 1.26, 17.16], [-0.2, 3.78, 17.31], [2.15, 5.73, 17.85], [1.17, 7.56, 18.37], [3.85, 5.04, 18.71], [-2.15, 3.21, 19.23], [0.2, 6.29, 19.73], [0.19, 8.82, 20.0], [2.85, 5.76, 20.44], [-1.18, 2.49, 21.02], [1.19, 5.03, 21.35], [-2.79, 3.34, 21.89], [-0.11, 1.26, 22.3], [-0.11, 3.8, 22.75], [2.32, 5.95, 22.99], [1.23, 7.52, 23.67], [3.83, 5.08, 23.95], [-2.27, 3.43, 24.59], [0.23, 6.15, 24.83], [2.48, 5.88, 50.65], [-0.13, 3.26, 50.65], [-3.46, 6.65, 49.56], [-0.88, 9.22, 49.55], [0.7, 5.05, 49.27], [-2.1, 2.81, 49.29], [-0.97, 6.73, 48.72], [-4.56, 5.3, 47.51], [1.57, 4.18, 47.09], [-1.22, 1.94, 47.13], [-2.19, 5.75, 46.43], [0.01, 7.96, 46.44], [1.91, 6.23, 45.85], [-0.48, 3.83, 45.87], [-0.58, 8.73, 43.95], [-2.98, 6.37, 43.95], [0.25, 3.23, 43.38], [2.55, 5.47, 43.38], [-3.67, 4.43, 42.7], [-0.95, 6.72, 42.68], [-2.04, 2.76, 42.15], [1.45, 4.31, 41.14], [-4.66, 5.39, 40.62], [-1.94, 7.67, 40.6], [-0.85, 3.84, 39.92], [1.87, 6.63, 39.92], [-0.02, 8.41, 39.35], [-2.63, 5.73, 39.35], [2.49, 5.89, 37.41], [-0.13, 3.21, 37.4], [-3.35, 6.36, 36.84], [-0.63, 9.16, 36.84], [0.57, 5.15, 36.15], [-2.15, 2.87, 36.13], [-1.05, 6.84, 35.61], [-4.55, 5.27, 34.6], [1.56, 4.2, 34.08], [-1.17, 1.91, 34.06], [-2.25, 5.75, 33.38], [0.04, 7.99, 33.37], [1.92, 6.21, 32.8], [-0.47, 3.85, 32.81], [-0.55, 8.89, 30.92], [-2.87, 6.43, 30.88], [0.23, 3.19, 30.31], [2.37, 5.4, 30.26], [-3.58, 4.46, 29.67], [-0.85, 6.88, 29.64], [-2.07, 2.66, 29.11], [1.26, 4.12, 27.96], [-4.38, 5.55, 27.62], [-1.79, 7.82, 27.56], [-1.0, 3.14, 26.66], [1.27, 6.53, 27.05], [0.03, 8.72, 26.29], [-2.31, 5.81, 26.43]], "largest_force_eV_per_A": 0.017}, "notes_on_the_results": {"warnings": ["HfO₂'s bare levels, and so the dipole, are those of its partly filled plane, and may be far from a real surface's. So may the line-up, where the crystals hardly bond.", "The comparison with measurements had no search of the whole zone, and took every spin–orbit shift from r²SCAN, so it doesn't test how the edges of Cd₂GeAs₄ are found here."]}, "run_times": ["structure search with the learned potential PET-MAD and D3 (140 atoms): 375 s on 16 vCPUs (AMD EPYC).", "r²SCAN+rVV10 potentials and edges of a bulk crystal in our DFT code, 2 runs (12 to 28 atoms): 10 to 20 s each on 16 vCPUs (AMD EPYC, Intel Xeon).", "HSE06 band edges of a bulk crystal in our DFT code (12 atoms): 11 s on 16 vCPUs (AMD EPYC).", "HSE06 band edges of a bulk crystal in our DFT code (28 atoms): 53 s on 60 vCPUs (AMD EPYC).", "r²SCAN+rVV10 relaxation of a slab in our DFT code, 3 runs (56 to 140 atoms): 70 to 486 s each on 16 vCPUs (Intel Xeon).", "r²SCAN+rVV10 single point of a slab in our DFT code, 3 runs (56 to 140 atoms): 72 to 267 s each on 16 vCPUs (AMD EPYC, Intel Xeon).", "HSE06 band edges of HfO₂, at listed points and over the zone, in our DFT code (12 atoms): 15 s on 16 vCPUs (AMD EPYC).", "HSE06 band edges of Cd₂GeAs₄, at listed points and over the zone, in our DFT code (28 atoms): 30 s on 16 vCPUs (AMD EPYC)."]}